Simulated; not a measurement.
{"property": "nucleation of a metal on a surface: a small cluster, flat against heaped", "metal": "Nb", "atoms": 3, "substrate": "monolayer MoTe₂", "series": ["Nb clusters on monolayer MoTe₂, by the number of atoms", "Clusters of 3 atoms on monolayer MoTe₂, by the metal", "Clusters of 3 Nb atoms, by the substrate"], "slab": "It's one free-standing layer. Its cell has 48 atoms.", "method": "Plane-wave PAW DFT, with a dipole correction, a 2×2 k-mesh and 0.03 eV of Gaussian smearing, from which the energies are extrapolated to none. r²SCAN+rVV10 (cutoff 450 eV) chose the structures. PBEsol (420 eV) and rev-vdW-DF2 (420 eV) relaxed those again wherever they give a value, with no wider search. Each of these has its own lattice constant. In the DFT code each final energy had a search for lower electronic states with collinear spins, which doesn't try every magnetic order. There is no spin–orbit, zero-point or thermal term, and no vibrations were calculated. The free atom is in each method's lowest state, which needn't be the real atom's.", "search": "The learned potentials PET-MAD-S v1.6.0 and PET-OMat-S v1.0.0 (with D3) and a third one relaxed 370 random, grown and altered starts, and any that split or came within 4.3 Å of its periodic image was dropped. r²SCAN+rVV10 at 450 eV on a 1×1 k-mesh shifted off Γ began to relax 16 of their low structures, and went on with 6, of which 2 had the full settings. A potential also chose some of the relaxations' steps, but every structure here ends on DFT's own forces (at most 0.06 eV/Å, or 0.08 in the other relaxed methods).", "definitions": "A cluster is heaped if an atom sits on top of others, or stands over 1.2 Å above one and clearly further from the slab, so an upright one counts. Any other is called flat, and can be tilted, puckered or even three-dimensional. Either may be a saddle. One under which a bond of the slab has parted counts apart, as reacted. Reactions, alloying and defects weren't searched for. But for their difference, the energies are of the lower of flat and heaped, and a positive binding is a gain.", "known_errors": "This method missed our own marks against measurements. In r²SCAN+rVV10, dimers' binding on metals had a median error of 47% (0.09 eV; always guessing the measured median gives 34%), too strong in 6 of 14, with the right sign in 10 of 11 changes over 0.1 eV. Lone atoms' binding, nearly all on metals, had a median error of 26% (0.53 eV; always guessing the measured median gives 15%), too strong in 21 of 26, with the right sign in 48 of 62 changes over 0.1 eV. Whether the flat cluster of six is the lower gave the observed wetting in 50 of 59 pairs, and wrongly said 'wets' in 9 and 'does not wet' in 0, while guessing that metals alone are wetted gets 50. No nitride, silica or passivated face was among these. A search of twice the effort from another seed, on 25 random pairs of this sort, ended over 0.1 eV lower for 8 of 129 structures and as much higher for 1 (by at most 1.2 eV, or 11% of that one's binding against free atoms). It found 6 forms that the first hadn't, and missed 3. With a denser mesh (and a metal one layer thicker) or a wider sheet, the binding per atom of 12 clusters of four against free atoms moved by at most 0.09 eV (2%). Heaped less flat moved by at most 0.11 eV (10% of its mean size), but for one case whose new search missed the lowest heap, by 2.0 eV.", "doubts": ["Some of these results are doubtful; see the notes after them."], "energies_eV": {"heaped less flat, for the whole cluster (positive if flat is lower)": {"r²SCAN+rVV10": 0.9, "PBEsol": 1.07, "rev-vdW-DF2": 0.85}, "binding per atom, against lone adatoms": {"r²SCAN+rVV10": 1.45}, "binding of the last atom, against a lone adatom": {"r²SCAN+rVV10": 2.85}, "energy per atom over the bulk metal": {"r²SCAN+rVV10": 3.16, "PBEsol": 3.11, "rev-vdW-DF2": 3.09}, "binding per atom, against free atoms": {"r²SCAN+rVV10": 3.6, "PBEsol": 4.59, "rev-vdW-DF2": 4.26}}, "agreement_on_the_sign": {"heaped less flat, for the whole cluster (positive if flat is lower)": "all 3 methods agree", "binding per atom, against lone adatoms": "all 3 methods agree"}, "changes_of_form": ["Of the heaped structures that r²SCAN+rVV10 followed, 4 became flat. So the one that is given may be barely stable, or a saddle."], "structures_in_r²SCAN+rVV10": {"surface_cell_ang": [[14.16, 0.0], [7.08, 12.26]], "flat": {"shape": "planar", "raised_atoms": 0, "distances_between_neighbours_ang": [2.48, 2.48, 2.49], "each_atom's_nearest_in_the_slab_ang": ["Te 2.69, Te 2.69", "Te 2.69, Te 2.69", "Te 2.69, Te 2.69"], "heights_over_the_clean_slab's_highest_atom_but_H_ang": [1.8, 1.82, 1.8], "largest_move_of_a_slab_atom_but_H_ang": 0.31, "bader_charge_e": 1.39, "atoms'_Hirshfeld_moments_muB": [0.3, 0.3, 0.3], "moment_of_the_cell_muB": 1.0, "highest_filled_and_lowest_empty_level_on_the_mesh_from_the_vacuum_eV": [-3.8, -3.67], "binding_within_the_cluster_lifted_off_and_frozen_eV": 6.78, "binding_of_that_frozen_cluster_to_the_slab_eV": 4.02, "distance_to_its_periodic_image_ang": 11.7, "atoms_from_its_middle_ang": ["Nb 0.00 -1.44 -0.01", "Nb 1.24 0.71 0.01", "Nb -1.24 0.72 -0.01"], "nearest_slab_atoms_ang": ["Te -2.03 -1.17 -1.75", "Te 0.01 2.34 -1.75", "Te 2.04 -1.16 -1.74", "Te -3.56 2.06 -1.77", "Te 0.01 -4.11 -1.77", "Te 3.57 2.06 -1.77"]}, "heaped": {"shape": "planar", "raised_atoms": 1, "distances_between_neighbours_ang": [2.29, 2.32, 2.74], "each_atom's_nearest_in_the_slab_ang": ["Te 4.12", "Te 2.74, Te 2.88, Te 3.06", "Te 2.75, Te 2.89, Te 3.10"], "heights_over_the_clean_slab's_highest_atom_but_H_ang": [3.79, 1.92, 1.96], "largest_move_of_a_slab_atom_but_H_ang": 0.19, "bader_charge_e": 0.93, "atoms'_Hirshfeld_moments_muB": [-0.2, 0.9, -0.7], "moment_of_the_cell_muB": 1.0, "highest_filled_and_lowest_empty_level_on_the_mesh_from_the_vacuum_eV": [-4.08, -3.64], "binding_within_the_cluster_lifted_off_and_frozen_eV": 6.86, "binding_of_that_frozen_cluster_to_the_slab_eV": 3.03, "distance_to_its_periodic_image_ang": 11.4, "atoms_from_its_middle_ang": ["Nb 0.00 -0.02 1.23", "Nb 1.37 0.01 -0.64", "Nb -1.37 0.00 -0.60"], "nearest_slab_atoms_ang": ["Te -0.02 1.10 -2.74", "Te 1.75 -2.10 -2.55", "Te -1.78 -2.10 -2.55", "Te 3.57 1.07 -2.48", "Te -3.59 1.07 -2.48"]}}, "lone_adatom": {"binding_against_the_free_atom_eV": {"r²SCAN+rVV10": 2.15}, "in_r²SCAN+rVV10": {"each_atom's_nearest_in_the_slab_ang": ["Te 2.69, Te 2.69, Te 2.69"], "heights_over_the_clean_slab's_highest_atom_but_H_ang": [1.58], "largest_move_of_a_slab_atom_but_H_ang": 0.19, "bader_charge_e": 0.7, "atoms'_Hirshfeld_moments_muB": [2.9], "moment_of_the_cell_muB": 5.0, "highest_filled_and_lowest_empty_level_on_the_mesh_from_the_vacuum_eV": [-3.96, -3.38]}}, "free_atom's_unpaired_electrons": {"r²SCAN+rVV10": 5.0, "PBEsol": 5.0, "rev-vdW-DF2": 5.0, "HSE06+D3(BJ)": 5.0}, "bulk_metal_cohesive_energy_eV": {"r²SCAN+rVV10": 6.76, "PBEsol": 7.7, "rev-vdW-DF2": 7.34}, "clean_slab_in_r²SCAN+rVV10": {"band_edges_from_the_vacuum_on_a_3x3_mesh_through_Gamma_eV": [-5.07, -3.9]}, "other_runs": "Those of the lone adatom, the clean slab and the other references are in this pair's record of two atoms, and each smaller cluster's in its own.", "notes_on_the_results": {"doubts": ["With 1 and 2 Nb a reacted structure lies lower in r²SCAN+rVV10, so the intact ones that the energies use are only metastable.", "The program questioned the state or energy of the heaped cluster of 2 in HSE06+D3(BJ) (unconfirmed_state), the flat cluster in rev-vdW-DF2 (unconfirmed_state), the free atom in PBEsol (fractionally_occupied_shell) and the free atom in rev-vdW-DF2 (fractionally_occupied_shell)."]}, "run_times": ["relaxations with a learned potential, and not DFT, 4 runs (51 atoms): 1 to 7 s each on one shared H100.", "search for a cluster's structures on the learned potential PET-MAD-S v1.6.0 (51 atoms): 172 s on 8 vCPUs (Intel Xeon).", "search for a cluster's structures on the learned potential PET-OMat-S v1.0.0 (51 atoms): 236 s on 8 vCPUs (AMD EPYC).", "r²SCAN+rVV10 points of a first look at a cluster, in the DFT code, 6 runs (51 atoms): 14 to 25 s each on one H100.", "r²SCAN+rVV10 points of a first look at a cluster (first steps chosen on PET-MAD-S v1.6.0, corrected to them), in the DFT code, 4 runs (51 atoms): 28 to 33 s each on one H100.", "r²SCAN+rVV10 points of a first look at a cluster (first steps chosen on PET-OMat-S v1.0.0, corrected to them), in the DFT code, 6 runs (51 atoms): 22 to 31 s each on one H100.", "r²SCAN+rVV10 points that relax a cluster (first steps chosen on PET-MAD-S v1.6.0, corrected to them), in the DFT code, 2 runs (51 atoms): 20 to 44 s each on one H100.", "r²SCAN+rVV10 points that relax a cluster, in the DFT code, 2 runs (51 atoms): 24 to 29 s each on one H100.", "r²SCAN+rVV10 points that relax a cluster (first steps chosen on PET-OMat-S v1.0.0, corrected to them), in the DFT code, 2 runs (51 atoms): 34 to 44 s each on one H100.", "r²SCAN+rVV10 points that relax a cluster, with the search for lower states (first steps chosen on PET-MAD-S v1.6.0, corrected to them), in the DFT code (51 atoms): 65 s on one H100.", "r²SCAN+rVV10 points that relax a cluster, with the search for lower states, in the DFT code (51 atoms): 49 s on one H100.", "PBEsol points that relax a cluster, with the search for lower states (first steps chosen on PET-MAD-S v1.6.0, corrected to them), in the DFT code (51 atoms): 31 s on one H100.", "rev-vdW-DF2 points that relax a cluster, with the search for lower states (first steps chosen on PET-MAD-S v1.6.0, corrected to them), in the DFT code (51 atoms): 49 s on one H100.", "r²SCAN+rVV10 single points of a cluster lifted off its slab, with the search for lower states, in the DFT code, 2 runs (3 atoms): 15 s each on one H100.", "PBEsol points that relax a cluster, with the search for lower states, in the DFT code (51 atoms): 34 s on one H100.", "rev-vdW-DF2 points that relax a cluster, with the search for lower states, in the DFT code (51 atoms): 31 s on one H100."]}